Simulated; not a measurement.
{"series": "The 180° wall on (010), with the tetragonal pattern kept and the polar layers in register, moving so that each oxygen stays within its own tetrahedron of cations, with Mg in place of a cation, with a charge of −2, at (0, 0, 0) of the non-polar parent's cell, in a supercell of 216 sites", "what_changes": "the crystal", "about": "These values are gathered from the members' own records, and the series may have further members that aren't given here. A pair of members is compared in the methods that have both. The methods disagree on it if two put it in opposite orders, each by more than any stated margin, and it's otherwise too close to tell if one is within that margin. Signs are counted likewise. A percentage is null where the mean size is within the margin. Agreement between methods doesn't show that they're right.", "quantities": [{"quantity": "the defect's binding energy to the wall, in eV", "methods_and_checks": ["Plane-wave PAW DFT at 0 K in the DFT code. The structures are r²SCAN+rVV10's, and the other methods are single points on those, scaled to their own lattices. No measured binding energy was found. In cells of 1.5 to 2.25 times the area, those of 54 cases in wurtzites changed on average by 7% of their mean size (one more took another form), three in PbTiO₃ by 27% and nine in HfO₂ by 23%."], "members": [{"member": "HfO₂", "r²SCAN+rVV10": 0.044, "r²SCAN": 0.044, "PBEsol": 0.051, "LDA": 0.062, "HSE06": 0.051}, {"member": "Hf₀.₅Zr₀.₅O₂ (ordered, in planes that alternate along c)", "note": "At 1 of its places the flat wall was no minimum, and all or part of it moved with no barrier.", "r²SCAN+rVV10": 0.032, "r²SCAN": 0.026, "PBEsol": 0.045, "LDA": 0.139, "HSE06": 0.038}], "agreement": {"margin": 0.02, "all methods": {"on_each_member's_sign": {"agree": 2, "disagree": 0}, "on_each_pair's_order": {"agree": 0, "disagree": 0, "too_close_to_tell": 1}}, "r²SCAN against r²SCAN+rVV10": {"on_each_member's_sign": {"agree": 2, "disagree": 0}, "on_each_pair's_order": {"agree": 0, "disagree": 0, "too_close_to_tell": 1}, "mean_difference": -0.003, "mean_absolute_difference_as_percent_of_the_mean_size": 7.9, "mean_absolute_difference_in_changes_between_members_as_percent_of_their_mean_size": null}, "PBEsol against r²SCAN+rVV10": {"on_each_member's_sign": {"agree": 2, "disagree": 0}, "on_each_pair's_order": {"agree": 0, "disagree": 0, "too_close_to_tell": 1}, "mean_difference": 0.01, "mean_absolute_difference_as_percent_of_the_mean_size": 26.3, "mean_absolute_difference_in_changes_between_members_as_percent_of_their_mean_size": null}, "LDA against r²SCAN+rVV10": {"on_each_member's_sign": {"agree": 2, "disagree": 0}, "on_each_pair's_order": {"agree": 0, "disagree": 0, "too_close_to_tell": 1}, "mean_difference": 0.0625, "mean_absolute_difference_as_percent_of_the_mean_size": 164.5, "mean_absolute_difference_in_changes_between_members_as_percent_of_their_mean_size": null}, "HSE06 against r²SCAN+rVV10": {"on_each_member's_sign": {"agree": 2, "disagree": 0}, "on_each_pair's_order": {"agree": 0, "disagree": 0, "too_close_to_tell": 1}, "mean_difference": 0.0065, "mean_absolute_difference_as_percent_of_the_mean_size": 17.1, "mean_absolute_difference_in_changes_between_members_as_percent_of_their_mean_size": null}}}, {"quantity": "the highest climb to pass the defect, in the harder direction, less the clean wall's barrier, in eV", "methods_and_checks": ["Plane-wave PAW DFT at 0 K in the DFT code. The structures are r²SCAN+rVV10's, and the other methods are single points on those, scaled to their own lattices. These barriers are for a periodic cell, and none has been checked against a measurement. In AlN eight defects' effects on one changed by 100% of their mean size, on average, in a cell of twice the area."], "members": [{"member": "HfO₂", "note": "The LDA's value may leave out a well halfway through the step.", "r²SCAN+rVV10": 0.216, "r²SCAN": 0.171, "PBEsol": 0.224, "LDA": 0.282, "HSE06": 0.175}, {"member": "Hf₀.₅Zr₀.₅O₂ (ordered, in planes that alternate along c)", "note": "At 1 of its places the flat wall was no minimum, and all or part of it moved with no barrier. The LDA's value may leave out a well halfway through the step.", "r²SCAN+rVV10": 0.228, "r²SCAN": 0.178, "PBEsol": 0.248, "LDA": 0.401, "HSE06": 0.184}], "agreement": {"margin": 0.02, "all methods": {"on_each_member's_sign": {"agree": 2, "disagree": 0}, "on_each_pair's_order": {"agree": 0, "disagree": 0, "too_close_to_tell": 1}}, "r²SCAN against r²SCAN+rVV10": {"on_each_member's_sign": {"agree": 2, "disagree": 0}, "on_each_pair's_order": {"agree": 0, "disagree": 0, "too_close_to_tell": 1}, "mean_difference": -0.0475, "mean_absolute_difference_as_percent_of_the_mean_size": 21.4, "mean_absolute_difference_in_changes_between_members_as_percent_of_their_mean_size": null}, "PBEsol against r²SCAN+rVV10": {"on_each_member's_sign": {"agree": 2, "disagree": 0}, "on_each_pair's_order": {"agree": 0, "disagree": 0, "too_close_to_tell": 1}, "mean_difference": 0.014, "mean_absolute_difference_as_percent_of_the_mean_size": 6.3, "mean_absolute_difference_in_changes_between_members_as_percent_of_their_mean_size": null}, "LDA against r²SCAN+rVV10": {"on_each_member's_sign": {"agree": 2, "disagree": 0}, "on_each_pair's_order": {"agree": 0, "disagree": 0, "too_close_to_tell": 1}, "mean_difference": 0.119, "mean_absolute_difference_as_percent_of_the_mean_size": 53.8, "mean_absolute_difference_in_changes_between_members_as_percent_of_their_mean_size": null}, "HSE06 against r²SCAN+rVV10": {"on_each_member's_sign": {"agree": 2, "disagree": 0}, "on_each_pair's_order": {"agree": 0, "disagree": 0, "too_close_to_tell": 1}, "mean_difference": -0.0425, "mean_absolute_difference_as_percent_of_the_mean_size": 19.1, "mean_absolute_difference_in_changes_between_members_as_percent_of_their_mean_size": null}}}]}